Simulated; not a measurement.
{"series": "Local modes of P_In in zinc-blende InP, by charge", "what_changes": "the charge", "about": "These values are gathered from the members' own records, and the series may have further members that aren't given here. A pair of members is compared in the methods that have both. The methods disagree on it if two put it in opposite orders, each by more than any stated margin, and it's otherwise too close to tell if one is within that margin. Signs are counted likewise. A percentage is null where the mean size is within the margin. Agreement between methods doesn't show that they're right.", "quantities": [{"quantity": "the harmonic wavenumber of the highest local vibrational mode of the defect's light atoms and their neighbours, in cm⁻¹", "methods_and_checks": ["Plane-wave PAW DFT in VASP, by finite displacements, in cells of 64 to 224 sites. Each method relaxes the defect itself, on one fixed lattice. A mode counts as local only outside the host's phonon bands, so a defect with none may still vibrate faster than one whose mode lies in a gap between them. Another method's value is for the mode that is highest in r²SCAN, though it may not be that method's own highest. It's r²SCAN's value times their ratio, which may be from a smaller cell or fewer k-points. A small v is a vacancy. For modes of heavier atoms, r²SCAN passed a check against 45 measured lines in semiconductors, with none in an oxide. It found no mode for one. Its harmonic values of the rest were 2.0% off on average and 9% at worst, and its changes between defects in one host were 8% off, with the right sign in 269 of the 270 that were over 3%. HSE06 was about 2% off, and PBEsol and RPBE 3 to 4% too low."], "members": [{"member": "0", "note": "In r²SCAN it lies 15% above the host's phonon bands. The light atom with the largest share is P (53%), which is nearest to P at 2.26 Å and P at 2.26 Å.", "r²SCAN": 394.0, "HSE06": 413.0, "PBEsol": 384.0, "RPBE": 393.0}, {"member": "+1", "note": "In r²SCAN it lies in the gap between the host's phonon bands, from 179 to 295 cm⁻¹. It's mostly a motion of the atoms about the light ones. Its structure changed much as it was relaxed.", "r²SCAN": 285.0, "HSE06": 288.0, "PBEsol": 277.0, "RPBE": 284.0}, {"member": "+2", "note": "In r²SCAN it lies 11% above the host's phonon bands. The light atom with the largest share is P (61%), which is nearest to P at 2.27 Å and P at 2.27 Å.", "r²SCAN": 380.0, "HSE06": 397.0, "PBEsol": 369.0, "RPBE": 379.0}], "agreement": {"margin": 10.0, "all methods": {"on_each_member's_sign": {"agree": 3, "disagree": 0}, "on_each_pair's_order": {"agree": 3, "disagree": 0}}, "HSE06 against r²SCAN": {"on_each_member's_sign": {"agree": 3, "disagree": 0}, "on_each_pair's_order": {"agree": 3, "disagree": 0}, "mean_difference": 13.0, "mean_absolute_difference_as_percent_of_the_mean_size": 3.7, "mean_absolute_difference_in_changes_between_members_as_percent_of_their_mean_size": 14.7}, "PBEsol against r²SCAN": {"on_each_member's_sign": {"agree": 3, "disagree": 0}, "on_each_pair's_order": {"agree": 3, "disagree": 0}, "mean_difference": -9.67, "mean_absolute_difference_as_percent_of_the_mean_size": 2.7, "mean_absolute_difference_in_changes_between_members_as_percent_of_their_mean_size": 2.8}, "RPBE against r²SCAN": {"on_each_member's_sign": {"agree": 3, "disagree": 0}, "on_each_pair's_order": {"agree": 3, "disagree": 0}, "mean_difference": -1.0, "mean_absolute_difference_as_percent_of_the_mean_size": 0.3, "mean_absolute_difference_in_changes_between_members_as_percent_of_their_mean_size": 0.0}}}]}